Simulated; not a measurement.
{"reaction": "HfI4 + cyclo[OSiH2OSiH2OSiH2OSiH2] → Hf(OSiH2OSiH2OSiH2OSiH2I)I3", "site": "cyclo[OSiH2OSiH2OSiH2OSiH2] stands for a siloxane ring of four Si. The surface is silica.", "what": "Exchange, which opens the ring. It breaks Hf–I and Si–O, and makes Hf–O and Si–I.", "about": "In area-selective deposition, unwanted growth often starts at a few sites or flaws of the surface that should stay bare. This is one first reaction at such a site, of a precursor, a fragment of one, an inhibitor, a co-reactant or a by-product. The second reactant is a small molecule that stands for one site of a surface, and its other groups only cap the bonds that would go on into the solid. It's free in the gas, so it lacks the solid's stiffness, crowding and neighbouring sites, and a cap that bends round and binds can set a value or a trend. Each molecule is taken as a monomer, though some dimerise, as many of Al's do. The entropies and rates are those of two free molecules, so they don't give a chance of sticking to a surface. The reaction was listed by rule, so the same pair may react faster in another way, and its molecules may never have been made. A complex may be held by a cap, and needn't be the lowest. Formulas show which atoms were joined at the start, and no multiple bonds.", "method": {"program": "PySCF 2.15.1, in Gaussian basis sets with density fitting. Elements beyond Kr have scalar-relativistic core potentials, and lighter ones no relativity.", "search": "The learned potential OrbMol-v2 searched each molecule's shapes, conformers and spins. It sought the path from random guesses with the bonds half made, and by drawing the free molecules together, and followed each saddle down on both sides. Isomers of one complex are taken to interconvert freely.", "structures": "The lowest few forms of each molecule and the lowest path's saddles were relaxed in ωB97X-D3(BJ), in def2-TZVP with def2-SVP on C and H. So were that path's intermediates, and the reactants' complex and the deepest one where the potential binds them by over 34 kJ/mol, in one whole spin. That functional also gave the harmonic vibrations (by finite differences), the dipoles, the Mayer bond orders and the Hirshfeld charges, whose free atoms are spherical, spin-restricted Hartree–Fock ones.", "energies": "Single points on those structures in def2-TZVPD, with no counterpoise correction. ωB97M-V is the main method, and each molecule has the spin that is lowest in it. Open shells are unrestricted, and so is a singlet saddle, pair's complex or molecule with a partly filled d shell, where ωB97X-D3(BJ) finds that lower. Those states were tested for stability only in that functional, from which the others start. The d⁰ molecules of Cr, Ru and Os were tested too, unless a doubt says otherwise, but are taken as open shells only where all four functionals prefer that by 8 kJ/mol or more, since exact exchange favours it. Other singlet molecules are restricted and untested. r²SCAN has no exact exchange, and usually puts barriers too low. Spin–orbit coupling is left out, but for the levels of free O, OH and halogen atoms, which are from separate first-order PBE0 runs in our DFT code.", "thermal_terms": "Ideal gases at 1 bar, of rigid rotors with unscaled harmonic vibrations, each in one conformer. The entropy of modes under about 100 cm⁻¹ is damped by Grimme's formula. All the methods share these terms.", "rates": "Transition-state theory from the free reactants over each saddle, with Eckart's tunnelling. That is in series with their meeting, as hard spheres 5 Å across, and with the products' parting, by detailed balance with such a meeting (or for a single product, with its falling apart at kT/h). They're forward rates, in the limit of high pressure, with any complex in a steady state. An error of 10 kJ/mol changes one eightfold at 300 °C. The shared entropies' error can be tenfold too, and isn't in the spread."}, "known_errors": ["Against measurements on small molecules, ωB97M-V missed three of our five marks. Its reaction enthalpies are off by 7 kJ/mol on average (8%) in 27 cases with no transition metal, which passed, and by 20 (24%) in 14 with one, which missed. Its 16 rates of abstraction are off threefold on average, which passed. Its 12 other rates are off twentyfold, and their changes between like cases by 106%, which missed. The worst are its only two of transition metals: Ti(NMe2)4 with NH3 is ten million times too slow, for no known reason, and Fe(CO)4 with H2, which changes spin, 20,000 times too fast. Its 20 activation energies are off by 7 kJ/mol (42%), which missed. In that order CCSD(T), which lacks that Ti case, is off by 6%, 16%, elevenfold, eightfold and 21%. Four more cases have no calculated rate. Nearly all the rates are of silanes and germanes, and none is of Mo, W, Ru, Rh or Ir, nor of an exchange between centres, a silylation, an addition to an oxo or a transfer of O.", "In 47 random cases with a rate, most of them small, a separate search from other random starts gave one over ten times higher in 1 (2%), by 300,000 times, and over ten times lower in 2.", "DFT refines only the potential's lowest saddle for a stage, unless that fails. ", "No site's model was checked against a measurement on a surface. So a small difference between two sites may be chance."], "molecules": {"HfI4": {"spin": "singlet", "reacting_bonds": ["Hf–I 2.64 Å, order 1.26"], "charges_e": ["Hf +0.39"], "dipole_D": 0.0, "symmetry_number": 12}, "cyclo[OSiH2OSiH2OSiH2OSiH2]": {"spin": "singlet", "reacting_bonds": ["Si–O 1.63 Å, order 1.12"], "charges_e": ["Si +0.50"], "dipole_D": 0.0, "symmetry_number": 4}, "Hf(OSiH2OSiH2OSiH2OSiH2I)I3": {"search": "This form is from a further search, which started from a minimum that was met in seeking a path to it. It's 25 kJ/mol under the first search's in ωB97M-V, from which the path was sought.", "spin": "singlet", "reacting_bonds": ["Hf–O 1.91 Å, order 1.11", "Si–I 2.41 Å, order 1.17"], "charges_e": ["Hf +0.53", "Si +0.35"], "dipole_D": 4.89, "symmetry_number": 1}}, "the_parted_bond_in_the_product": "Hf–I 5.47 Å, order 0.00", "reaction_enthalpy_at_298_K_kJ_mol": {"ωB97M-V": -34.0, "PW6B95-D3(BJ)": -33.2, "PBE0-D3(BJ)": -23.4, "r²SCAN-D4": -8.1, "range": "25.9 kJ/mol, 105% of their mean size", "signs": "agree"}, "of_which_zero_point_kJ_mol": 2.2, "reaction_entropy_at_298_K_J_mol_K": -182.8, "ωB97M-V_reaction_free_energy_at_1_bar_kJ_mol": {"100 °C": 34.5, "200 °C": 52.8, "300 °C": 70.9, "400 °C": 88.7}, "paths": [{"whole_spin": "singlet", "tries": 128, "path": "The lowest found. A lower one may exist.", "stages": [{"saddle_between": "the reactants' complex and the product, by descents on the potential, whose saddle is like this one", "imaginary_mode_cm-1": "118i", "enthalpy_over_the_free_reactants_at_298_K_kJ_mol": {"ωB97M-V": 30.1, "PW6B95-D3(BJ)": 14.8, "PBE0-D3(BJ)": 32.9, "r²SCAN-D4": 54.8, "range": "40.0 kJ/mol, 121% of their mean size", "signs": "agree"}, "of_which_zero_point_kJ_mol": 3.2, "entropy_at_298_K_J_mol_K": -208.8, "parting": ["Hf–I 2.92 Å, order 0.54", "Si–O 1.83 Å, order 0.71"], "forming": ["Hf–O 2.17 Å, order 0.47", "Si–I 2.62 Å, order 0.81"], "other_bonds_between_the_two": ["Hf–O 2.31 Å, order 0.31"], "charge_on_the_first_reactants_atoms_e": 0.06, "structure_Å": "Hf 0.00 0.00 0.00; I -1.27 2.02 -1.25; I 0.55 -2.19 1.86; I 2.19 1.33 0.74; I 0.75 -1.50 -2.08; O -3.34 1.79 1.68; Si -1.92 1.60 2.42; H -2.15 1.38 3.86; H -1.01 2.74 2.16; O -1.13 0.24 1.83; Si -1.95 -1.39 1.77; H -2.31 -2.83 1.84; H -3.05 -0.84 2.61; O -2.00 -1.14 0.08; Si -3.37 -1.00 -0.88; H -2.92 -0.72 -2.25; H -4.10 -2.28 -0.76; O -4.29 0.16 -0.25; Si -4.49 1.59 0.54; H -4.44 2.70 -0.43; H -5.80 1.52 1.22"}], "lowest_complexes_found": [{"what": "the reactants' complex", "enthalpy_over_the_free_reactants_at_298_K_kJ_mol": {"ωB97M-V": -40.3, "PW6B95-D3(BJ)": -48.9, "PBE0-D3(BJ)": -36.9, "r²SCAN-D4": -18.4, "range": "30.5 kJ/mol, 84% of their mean size", "signs": "agree"}, "entropy_at_298_K_J_mol_K": -182.5, "parting": ["Hf–I 2.71 Å, order 1.11", "Si–O 1.70 Å, order 0.84"], "forming": ["Hf–O 2.31 Å, order 0.30", "Si–I 3.62 Å, order 0.05"], "charge_on_the_first_reactants_atoms_e": -0.03}]}], "rates": {"°C": [100, 200, 300, 400], "log10_rate_constant_cm3_per_molecule_and_s": {"ωB97M-V": [-21.5, -20.3, -19.5, -18.9], "PW6B95-D3(BJ)": [-19.3, -18.6, -18.1, -17.7], "PBE0-D3(BJ)": [-21.9, -20.6, -19.8, -19.1], "r²SCAN-D4": [-24.9, -23.1, -21.8, -20.8], "range": [5.6, 4.5, 3.7, 3.1]}, "ωB97M-V_log10_chance_per_collision": [-11.7, -10.6, -9.9, -9.3], "ωB97M-V_limited_at_300_°C_by": "a saddle", "ωB97M-V_tunnelling_factor_at_the_highest_saddle": [1.0, 1.0, 1.0, 1.0]}, "doubts": ["Some of these results are doubtful; see the notes after them."], "notes_on_the_results": {"doubts": ["In the product the new group has bent back and binds the metal again (Hf–O 2.41 Å, order 0.23; Hf–O 2.34 Å, order 0.27), which lowers its enthalpy and entropy. A surface may not allow that, unless it's by a neighbouring group of the site itself.", "The highest saddle is also held by another of the model's groups (Hf–O 2.31 Å, order 0.31). Unless that is a neighbouring group of the site itself, a surface may not offer it, so the saddle may lie too low."]}, "run_times": ["search over shapes, conformers and spins, with the learned potential OrbMol-v2, 3 runs (5 to 21 atoms): 14 to 186 s each on 4 vCPUs (AMD EPYC, Intel Xeon).", "ωB97X-D3(BJ) relaxations and vibrations, and single points in four functionals, in PySCF (5 atoms): 308 s on 8 vCPUs (AMD EPYC).", "ωB97X-D3(BJ) relaxations and vibrations, and single points in four functionals, in PySCF (16 atoms): 630 s on 16 vCPUs (AMD EPYC).", "ωB97X-D3(BJ) relaxations and vibrations, and single points in four functionals, in PySCF, 3 runs (21 atoms): 5,957 to 10,174 s each on 32 vCPUs (AMD EPYC).", "search for a reaction's path, with the learned potential OrbMol-v2, 2 runs (21 atoms): 516 to 805 s each on 16 vCPUs (AMD EPYC).", "ωB97X-D3(BJ) saddle search and vibrations, and single points in four functionals, in PySCF (21 atoms): 4,611 s on 32 vCPUs (Intel Xeon).", "ωB97X-D3(BJ) relaxation of a complex, its vibrations, and single points in four functionals, in PySCF (21 atoms): 8,108 s on 32 vCPUs (Intel Xeon).", "search for forms with a further donor on the metal, with the learned potential OrbMol-v2 (21 atoms): 78 s on 8 vCPUs (AMD EPYC)."]}